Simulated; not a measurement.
{"formula": "Sc5Pt9Ge7", "space_group": "P-6", "property": "Bader charges", "method": {"name": "r²SCAN, with Bader's analysis of the density", "program": "our DFT code", "known_error": "In our tests on over 100 crystals, our DFT code's and VASP's mean charges of an element differed by 0.01 e in the median, and by about 0.3 e at most, in perchlorates, where our DFT code's match a calculation with all the electrons."}, "notes": ["Sites are numbered by element in the order of the structure's list, and are given only where an element's atoms differ by 0.05 e or more.", "A Bader charge is not an oxidation state: in a salt it's usually smaller, and in an alloy it also counts how the atoms share the space.", "Our own script averages the atoms' charges, and gives any maximum of the density on a bond between two like atoms of a non-metal or metalloid to those atoms.", "Electrons between the atoms, as in an electride, count as an atom's unless the density has a maximum there.", "The values leave out spin–orbit coupling."], "structure": {"cell": {"a": 10.204, "c": 3.926}, "sites": [["Sc", "1a", 0, 0, 0], ["Sc", "1d", "1/3", "2/3", 0.5], ["Sc", "3j", 0.4371, 0.2062, 0], ["Pt", "3j", 0.1119, 0.7273, 0], ["Pt", "3k", 0.0197, 0.2541, 0.5], ["Pt", "3k", 0.5071, 0.4564, 0.5], ["Ge", "1f", "2/3", "1/3", 0.5], ["Ge", "3j", 0.0963, 0.4761, 0], ["Ge", "3k", 0.239, 0.2183, 0.5]], "relaxed_in": "r²SCAN", "starting_structure": "a guess, made by putting other elements into another crystal's structure, and relaxing or resizing it with learned potentials"}, "values": {"mean_charges_e": {"Sc": 1.66, "Pt": -1.01, "Ge": 0.12}, "charges_of_unlike_sites_e": {"Sc1": 1.7, "Sc2": 1.64, "Sc3": 1.65, "Pt1": -0.92, "Pt2": -1.04, "Pt3": -1.07, "Ge1": -0.59, "Ge2": 0.21, "Ge3": 0.26}, "mean_basin_volumes_Å3": {"Sc": 11.0, "Pt": 21.4, "Ge": 15.2}}, "ground_state": {"method": "r²SCAN", "program": "our DFT code", "energy_above_hull_meV_per_atom": 8, "magnetic_order": "none"}, "run_times": {"this_property": ["Our DFT code, r²SCAN single point with Bader charges (21 atoms, 325 k-points): 61 s on 16 vCPUs (Intel Xeon)."]}}